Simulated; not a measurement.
{"reaction": "WO2Cl2 + Si2Cl6 → WO2(SiCl3)Cl + SiCl4", "what": "Silylation in the gas: Cl on W changes places with SiCl3 on the Si of Si2Cl6.", "about": "One reaction of two uncharged molecules in the gas. The first is a precursor for atomic layer or chemical vapour deposition, a fragment of one or the product of its earlier exchanges, and the other a co-reactant, etchant, by-product or radical that it may meet. Such reactions run where doses overlap, and are only analogues of those on a surface. The reaction was listed by rule, so the same pair may react faster in another way, and its molecules may never have been made. Each is taken as a monomer, though some, such as BH3 and many of Al's, dimerise. Formulas show which atoms are joined, and no multiple bonds.", "method": {"program": "PySCF 2.15.1, in Gaussian basis sets with density fitting. Elements beyond Kr have scalar-relativistic core potentials, and lighter ones no relativity.", "search": "The learned potential OrbMol-v2 searched each molecule's shapes, conformers and spins. It sought the path from random guesses with the bonds half made, and by drawing the free molecules together, and followed each saddle down on both sides. Isomers of one complex are taken to interconvert freely.", "structures": "The lowest few forms of each molecule and the lowest path's saddles were relaxed in ωB97X-D3(BJ), in def2-TZVP with def2-SVP on C and H. So were that path's intermediates, and the reactants' complex and the deepest one where the potential binds them by over 34 kJ/mol, in one whole spin. That functional also gave the harmonic vibrations (by finite differences), the dipoles, the Mayer bond orders and the Hirshfeld charges, whose free atoms are spherical, spin-restricted Hartree–Fock ones.", "energies": "Single points on those structures in def2-TZVPD, with no counterpoise correction. ωB97M-V is the main method, and each molecule has the spin that is lowest in it. Open shells are unrestricted, and so is a singlet saddle, pair's complex or molecule with a partly filled d shell, where ωB97X-D3(BJ) finds that lower. Those states were tested for stability only in that functional, from which the others start. The d⁰ molecules of Cr, Ru and Os were tested too, unless a doubt says otherwise, but are taken as open shells only where all four functionals prefer that by 8 kJ/mol or more, since exact exchange favours it. Other singlet molecules are restricted and untested. r²SCAN has no exact exchange, and usually puts barriers too low. Spin–orbit coupling is left out, but for the levels of free O, OH and halogen atoms, which are from separate first-order PBE0 runs in our DFT code.", "CCSD(T)": "On restricted Hartree–Fock orbitals with a frozen core, in def2-TZVPP, plus MP2's change on going to def2-QZVPP. It isn't extrapolated to a complete basis. Transition metals' outer s and p shells, and the d shells of Ga to Br and In to I, are correlated in these valence bases with no counterpoise correction, which overbinds their saddles and complexes (by up to 26 kJ/mol, or 39%, in a few tests in MP2).", "thermal_terms": "Ideal gases at 1 bar, of rigid rotors with unscaled harmonic vibrations, each in one conformer. The entropy of modes under about 100 cm⁻¹ is damped by Grimme's formula. All the methods share these terms.", "rates": "Transition-state theory from the free reactants over each saddle, with Eckart's tunnelling. That is in series with their meeting, as hard spheres 5 Å across, and with the products' parting, by detailed balance with such a meeting (or for a single product, with its falling apart at kT/h). They're forward rates, in the limit of high pressure, with any complex in a steady state. An error of 10 kJ/mol changes one eightfold at 300 °C. The shared entropies' error can be tenfold too, and isn't in the spread."}, "known_errors": ["Against measurements on small molecules, ωB97M-V missed three of our five marks. Its reaction enthalpies are off by 7 kJ/mol on average (8%) in 27 cases with no transition metal, which passed, and by 20 (24%) in 14 with one, which missed. Its 16 rates of abstraction are off threefold on average, which passed. Its 12 other rates are off twentyfold, and their changes between like cases by 106%, which missed. The worst are its only two of transition metals: Ti(NMe2)4 with NH3 is ten million times too slow, for no known reason, and Fe(CO)4 with H2, which changes spin, 20,000 times too fast. Its 20 activation energies are off by 7 kJ/mol (42%), which missed. In that order CCSD(T), which lacks that Ti case, is off by 6%, 16%, elevenfold, eightfold and 21%. Four more cases have no calculated rate. Nearly all the rates are of silanes and germanes, and none is of Mo, W, Ru, Rh or Ir, nor of an exchange between centres, a silylation, an addition to an oxo or a transfer of O.", "In 47 random cases with a rate, most of them small, a separate search from other random starts gave one over ten times higher in 1 (2%), by 300,000 times, and over ten times lower in 2.", "DFT refines only the potential's lowest saddle for a stage, unless that fails. "], "molecules": {"WO2Cl2": {"spin": "singlet", "reacting_bonds": ["W–Cl 2.25 Å, order 1.09"], "charges_e": ["W +0.78"], "dipole_D": 1.84, "symmetry_number": 2}, "Si2Cl6": {"spin": "singlet", "reacting_bonds": ["Si–Si 2.31 Å, order 0.90"], "charges_e": ["Si +0.24"], "dipole_D": 0.0, "symmetry_number": 6}, "WO2(SiCl3)Cl": {"spin": "singlet", "reacting_bonds": ["W–Si 2.54 Å, order 0.86"], "charges_e": ["W +0.67"], "dipole_D": 1.64, "symmetry_number": 1}, "SiCl4": {"spin": "singlet", "reacting_bonds": ["Si–Cl 2.02 Å, order 1.25"], "charges_e": ["Si +0.34"], "dipole_D": 0.01, "symmetry_number": 12}}, "reaction_enthalpy_at_298_K_kJ_mol": {"ωB97M-V": 25.5, "PW6B95-D3(BJ)": 32.6, "PBE0-D3(BJ)": 36.6, "r²SCAN-D4": 40.9, "CCSD(T)": 29.1, "range": "15.4 kJ/mol, 47% of their mean size", "signs": "agree"}, "of_which_zero_point_kJ_mol": -0.5, "reaction_entropy_at_298_K_J_mol_K": 4.1, "ωB97M-V_reaction_free_energy_at_1_bar_kJ_mol": {"100 °C": 24.0, "200 °C": 23.7, "300 °C": 23.5, "400 °C": 23.2}, "paths": [{"whole_spin": "singlet", "tries": 192, "path": "The lowest found. A lower one may exist.", "stages": [{"saddle_between": "the reactants' complex and the products' complex, by descents in DFT", "imaginary_mode_cm-1": "106i", "enthalpy_over_the_free_reactants_at_298_K_kJ_mol": {"ωB97M-V": 229.4, "PW6B95-D3(BJ)": 205.9, "PBE0-D3(BJ)": 220.4, "r²SCAN-D4": 229.2, "range": "23.5 kJ/mol, 11% of their mean size", "signs": "agree"}, "of_which_zero_point_kJ_mol": 2.4, "entropy_at_298_K_J_mol_K": -199.1, "parting": ["W–Cl 2.48 Å, order 0.59", "Si–Si 2.64 Å, order 0.59"], "forming": ["W–Si 2.82 Å, order 0.28", "Si–Cl 2.42 Å, order 0.57"], "other_bonds_between_the_two": ["W–Si 3.02 Å, order 0.20", "W–Cl 2.78 Å, order 0.24"], "charge_on_the_first_reactants_atoms_e": -0.13, "structure_Å": "W 0.00 0.00 0.00; Cl -1.06 0.16 1.99; Cl -2.00 -0.93 -1.13; O 1.26 1.14 0.08; O 0.83 -1.47 0.05; Cl 1.39 -0.40 -3.94; Si -0.30 -0.96 -2.85; Cl 0.16 -2.88 -2.43; Cl -1.77 -0.96 -4.25; Si -0.02 1.61 -2.32; Cl -1.27 2.34 -0.80; Cl 1.72 2.61 -2.38; Cl -1.03 2.16 -3.98"}]}], "rates": {"°C": [100, 200, 300, 400], "log10_rate_constant_cm3_per_molecule_and_s": {"ωB97M-V": [-48.9, -42.0, -37.4, -34.2], "PW6B95-D3(BJ)": [-45.7, -39.4, -35.3, -32.3], "PBE0-D3(BJ)": [-47.7, -41.0, -36.6, -33.5], "r²SCAN-D4": [-48.9, -42.0, -37.4, -34.2], "range": [3.2, 2.6, 2.1, 1.9]}, "ωB97M-V_log10_chance_per_collision": [-39.2, -32.3, -27.8, -24.6], "ωB97M-V_limited_at_300_°C_by": "a saddle", "ωB97M-V_tunnelling_factor_at_the_highest_saddle": [1.0, 1.0, 1.0, 1.0]}, "run_times": ["search over shapes, conformers and spins, with the learned potential OrbMol-v2, 4 runs (5 to 8 atoms): 10 to 23 s each on 4 vCPUs (AMD EPYC, Intel Xeon).", "ωB97X-D3(BJ) relaxations and vibrations, and single points in four functionals, in PySCF, 4 runs (5 to 8 atoms): 105 to 1,332 s each on 8 vCPUs (AMD EPYC, Intel Xeon).", "search for a reaction's path, with the learned potential OrbMol-v2, 2 runs (13 atoms): 340 to 520 s each on 16 vCPUs (AMD EPYC, Intel Xeon).", "ωB97X-D3(BJ) saddle search and vibrations, and single points in four functionals, in PySCF (13 atoms): 7,148 s on 32 vCPUs (AMD EPYC).", "CCSD(T) in a triple-zeta basis, and MP2 in that and a quadruple-zeta one, in PySCF, 2 runs (5 atoms): 164 to 248 s each on 8 vCPUs (AMD EPYC).", "CCSD(T) in a triple-zeta basis, and MP2 in that and a quadruple-zeta one, in PySCF, 2 runs (8 atoms): 1,452 to 1,579 s each on 16 vCPUs (AMD EPYC, Intel Xeon)."]}